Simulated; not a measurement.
{"material": "amorphous Si₅₃Mg₄₇ oxide", "family": "silicate, aluminate and oxynitride glasses", "design": {"Al": 0, "Mg": 47, "Sr": 0, "La": 0, "Y": 0, "Sc": 0, "Ta": 0, "Ti": 0, "nitrogen": 0}, "nominal_atomic_percent": {"Si": 20.95, "Mg": 18.58, "O": 60.47}, "method": "One small cell of this glass, which a learned potential quenched from the melt. r²SCAN in the DFT code relaxed the atoms without spin, in a cell whose volume the potential had set, and HSE06 was run on the result. A gap lies between a cell's highest filled and lowest empty levels at Γ, so tail and defect states count. The formation energy is from the elements' crystals and O₂ and N₂ molecules, with no correction. The quench is many orders of magnitude faster than any real melt's, and the glass has no hydrogen or pores, so a deposited film may be denser or lighter. This composition may crystallise or unmix when it is really melted.", "check_against_measurements": "None of these values has been checked against measurements.", "atoms_in_the_cell": {"Mg": 15, "O": 49, "Si": 17}, "shows_crystalline_order": false, "formation_energy_ev_per_atom": -2.919, "r2scan_gap_ev": 4.278, "hse06_gap_ev": 5.389, "relaxation": {"converged": true, "steps": 6, "energy_change_ev": -0.086, "largest_force_left_ev_per_angstrom": 0.02}, "structure_from_the_learned_potential": {"cubic_cell_side_angstrom": 10.147, "positions_angstrom": {"Mg": [[0.292, 3.083, 6.2], [5.093, 7.654, 5.472], [3.64, 5.072, 1.601], [7.231, 9.693, 3.738], [0.75, 9.065, 3.347], [8.76, 10.045, 6.947], [1.078, 3.69, 2.759], [5.957, 8.147, 8.994], [6.858, 2.91, 6.989], [3.695, 9.666, 3.673], [9.051, 7.355, 8.305], [5.912, 7.499, 2.293], [0.084, 4.361, 9.627], [3.778, 0.254, 8.431], [3.831, 2.941, 6.936]], "O": [[5.636, 3.004, 2.113], [0.419, 1.915, 2.317], [3.441, 2.16, 8.685], [5.333, 4.311, 6.985], [0.927, 4.508, 7.734], [9.126, 8.757, 4.209], [0.072, 1.032, 6.229], [3.345, 5.458, 8.131], [7.089, 3.398, 9.055], [7.445, 4.176, 3.642], [10.085, 9.139, 8.421], [2.272, 2.199, 6.011], [0.424, 5.087, 1.351], [9.27, 2.429, 10.124], [6.728, 7.728, 4.379], [2.151, 5.894, 5.731], [5.876, 5.669, 9.27], [8.767, 6.1, 4.795], [2.573, 9.133, 2.053], [9.949, 7.715, 1.241], [1.351, 7.16, 7.865], [7.884, 1.247, 8.125], [9.409, 10.126, 0.879], [2.213, 9.82, 7.182], [4.717, 9.555, 5.357], [5.546, 0.369, 2.796], [7.857, 8.204, 9.658], [2.619, 8.895, 9.437], [8.661, 5.53, 9.065], [3.719, 7.293, 4.105], [1.928, 10.035, 4.561], [2.67, 4.885, 3.299], [4.713, 8.071, 0.656], [1.186, 6.949, 3.314], [4.114, 1.283, 0.8], [5.489, 9.718, 7.867], [2.702, 3.611, 0.753], [10.131, 3.927, 4.355], [5.252, 7.061, 7.296], [8.383, 3.737, 6.13], [7.471, 4.702, 1.083], [5.435, 5.58, 2.325], [2.36, 6.792, 0.954], [8.35, 7.954, 6.612], [6.811, 1.298, 0.535], [7.488, 8.632, 1.998], [1.515, 1.33, 0.018], [7.197, 0.195, 5.661], [5.305, 1.777, 6.502]], "Si": [[7.768, 1.954, 9.531], [6.503, 4.368, 2.357], [8.271, 7.62, 5.024], [0.114, 1.366, 0.872], [1.46, 8.77, 8.233], [2.49, 6.236, 4.159], [2.929, 2.196, 0.065], [1.932, 5.709, 7.335], [3.112, 8.303, 0.796], [5.721, 0.224, 6.347], [0.868, 6.576, 1.708], [8.615, 8.68, 0.869], [4.966, 5.593, 7.849], [8.655, 4.483, 4.713], [5.547, 1.448, 1.594], [7.298, 4.92, 9.641], [1.628, 0.704, 5.922]]}}, "structure_relaxed_by_dft": {"cubic_cell_side_angstrom": 10.147, "positions_angstrom": {"Mg": [[0.277, 3.08, 6.194], [5.069, 7.653, 5.442], [3.645, 5.051, 1.652], [7.254, 9.718, 3.745], [0.766, 9.044, 3.416], [8.758, 10.041, 6.945], [1.048, 3.692, 2.749], [5.945, 8.131, 8.978], [6.863, 2.876, 6.967], [3.695, 9.756, 3.687], [9.037, 7.359, 8.285], [5.955, 7.502, 2.324], [0.062, 4.367, 9.624], [3.796, 0.272, 8.393], [3.851, 2.952, 6.939]], "O": [[5.629, 3.02, 2.108], [0.409, 1.917, 2.298], [3.476, 2.169, 8.694], [5.385, 4.308, 6.941], [0.903, 4.526, 7.748], [9.128, 8.755, 4.223], [0.062, 1.029, 6.239], [3.362, 5.346, 8.06], [7.074, 3.387, 9.04], [7.45, 4.184, 3.647], [10.101, 9.098, 8.397], [2.268, 2.213, 6.046], [0.419, 5.09, 1.341], [9.271, 2.434, 10.114], [6.722, 7.737, 4.362], [2.108, 5.859, 5.722], [5.884, 5.671, 9.242], [8.759, 6.1, 4.833], [2.583, 9.161, 2.077], [9.938, 7.701, 1.207], [1.424, 7.158, 7.879], [7.88, 1.226, 8.139], [9.418, 10.13, 0.843], [2.222, 9.836, 7.202], [4.706, 9.556, 5.358], [5.556, 0.391, 2.808], [7.853, 8.197, 9.646], [2.627, 8.916, 9.467], [8.651, 5.521, 9.051], [3.687, 7.26, 4.107], [1.93, 10.075, 4.583], [2.634, 4.863, 3.306], [4.717, 8.07, 0.679], [1.158, 6.953, 3.312], [4.11, 1.289, 0.826], [5.5, 9.694, 7.859], [2.715, 3.613, 0.766], [10.134, 3.936, 4.357], [5.217, 7.057, 7.278], [8.391, 3.712, 6.127], [7.473, 4.699, 1.076], [5.443, 5.588, 2.333], [2.365, 6.801, 0.971], [8.313, 7.971, 6.613], [6.814, 1.307, 0.544], [7.504, 8.673, 1.992], [1.523, 1.35, 10.146], [7.197, 0.19, 5.665], [5.291, 1.751, 6.518]], "Si": [[7.763, 1.955, 9.528], [6.511, 4.372, 2.359], [8.26, 7.625, 5.028], [0.126, 1.37, 0.855], [1.486, 8.772, 8.244], [2.458, 6.218, 4.155], [2.944, 2.207, 0.065], [1.934, 5.698, 7.332], [3.117, 8.312, 0.825], [5.723, 0.212, 6.34], [0.856, 6.581, 1.703], [8.615, 8.689, 0.847], [4.983, 5.572, 7.811], [8.663, 4.484, 4.729], [5.546, 1.458, 1.599], [7.289, 4.902, 9.632], [1.616, 0.729, 5.949]]}}, "run_times": ["a learned potential's quench at 7 K/ps in LAMMPS, 4 melts to a run, 4 runs (400 to 402 atoms): 4,731 to 4,855 s each on 4 vCPUs (AMD EPYC).", "a learned potential's quench of 6 small cells in LAMMPS (81 atoms): 302 s on 4 vCPUs (AMD EPYC).", "r²SCAN relaxation, 6 runs (81 atoms): 20 to 40 s each on 16 vCPUs (AMD EPYC, Intel Xeon).", "r²SCAN single point, 6 runs (81 atoms): 5 to 10 s each on 16 vCPUs (AMD EPYC, Intel Xeon).", "HSE06 single point, 6 runs (81 atoms): 14 to 34 s each on 16 vCPUs (AMD EPYC, Intel Xeon)."]}